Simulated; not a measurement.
{"formula": "Ba3ZnIrO6", "space_group": "C2/c", "property": "a calculation that gave no result", "of": {"calculation": "magnetocrystalline anisotropy", "settings": {"functional": "r2SCAN", "self-consistent": false}}, "method": {"name": "magnetocrystalline anisotropy, for the crystal as relaxed in r²SCAN", "program": "dft"}, "notes": ["The remaining notes are on the crystal's structure and ground state.", "The magnetic orders were compared without spin–orbit coupling, which is strong on Ir, and can change which is lowest.", "r²SCAN can choose the wrong magnetic order, or give one to a crystal that really has none."], "caution": "The crystal's structure or ground state is in some doubt; see the notes after the results.", "structure": {"cell": {"a": 9.39, "b": 10.051, "c": 7.258, "beta": 93.29}, "sites": [["Ba", "4e", 0, 0.1159, 0.25], ["Ba", "8f", 0.1812, 0.4338, 0.3951], ["Zn", "4e", 0, 0.7593, 0.25], ["Ir", "4c", 0.25, 0.25, 0], ["O", "8f", 0.0725, 0.3458, 0.0619], ["O", "8f", 0.1213, 0.0985, 0.9094], ["O", "8f", 0.2012, 0.3141, 0.7306]], "relaxed_in": "r²SCAN", "starting_structure": "a guess, made by putting other elements into another crystal's structure, and relaxing or resizing it with learned potentials"}, "ground_state": {"method": "r²SCAN", "program": "dft", "energy_above_hull_meV_per_atom": 0, "magnetic_order": "ferromagnetic", "kind_of_order_is_decided_in_this_method": false}, "notes_on_the_results": {"notes": ["The anisotropy is not settled, since second variation couldn't be solved, and self-consistent runs alone aren't made for an order of so low a symmetry. The finest k-mesh has 45 points, with a smearing of 0.05 eV.", "The remaining notes are on the crystal's structure and ground state.", "The crystal's relaxation began in space group R-3c with 22 atoms in the primitive cell, and didn't keep that symmetry.", "The magnetic order is undecided, since the lowest states are too close to rank with confidence.", "Without a U, the gap in r²SCAN of a compound with moments on an open d shell can be several times too narrow."]}, "run_times": {"this_calculation": ["r²SCAN single point with force-theorem magnetic anisotropy, stopped by an error (22 atoms, 45 k-points, spin-polarised): 44 s on 16 vCPUs (AMD EPYC).", "r²SCAN single point (22 atoms, 45 k-points, spin-polarised): 24 s on 16 vCPUs (AMD EPYC).", "pymatgen, Ewald sums of magnetic dipoles: 1 s on 4 vCPUs (AMD EPYC).", "Together these used 18 vCPU-minutes."]}}